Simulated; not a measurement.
{"what": "One Ar atom of 25 eV hits β-Si₃N₄(0001) with 6.0 NH₂ and 6.0 NH per nm², after 6.0 exchanges per nm² of NH₂ for F, along the normal, as an ion from a plasma would", "aimed_at": "point 1 of an evenly scattered sequence", "series": "Other records change one of the energy, the projectile, the angle, the aim and the surface.", "method": "Born–Oppenheimer dynamics on r²SCAN forces from plane-wave PAW DFT in VASP, at a cutoff of 400 eV, with the PAW files Si_GW, N_GW_new, H_GW, F_GW_new and Ar_GW, the Γ point, Gaussian smearing of 0.08 eV and no dipole correction. Our script moved the atoms by velocity Verlet, with a varying time step. The slab was relaxed in r²SCAN, to forces of 0.04 eV/Å, and starts at rest, with no thermal or zero-point motion. The Ar arrives as a neutral atom with 25 eV far from the surface, and stands for an ion that has been neutralised on its way in. The atoms at the slab's back are on weak springs, with friction and a mass of at least 16 daltons, so that they take up the shock as a deep solid would. Atoms over 4.9 Å to the side of the first contact have a weaker friction, which takes up what would have spread sideways, unless the projectile has touched them or they're off their sites. Spin-polarised states are tried as atoms come loose. They're also tried every 70 steps while a bond is broken. From 222 fs on, up to 32 more trials come every four steps while a recoil of B, C, N, O, S, Se, Mo or W that has been torn from its bonds has no moment, or has come back with a high spin (when a lower one is tried), and up to 20 of them every ten steps while a bond is broken and there's no spin. A torn recoil counts as loose. If a trial's state is lower, and the atom or group that gains the moment is loose, that gets the difference back as motion, having been pulled back by too high a state. Otherwise the difference is lost. Whatever comes clear of the slab is taken out of the cell, and its energy is corrected for the rest of its way by calculating it and the slab apart. The run ends 60 fs after the last atom had 1 eV or was on its way out, or at a limit of time or steps. It goes on for up to 510 fs after the hardest collision while a halogen, or a projectile heavier than He, is driven in and most of the energy is potential, since it may then rebound. If a bond has changed, an atom other than H is over 2 Å from its place, or the slab has gained or lost an atom, it's then relaxed with its back held, which is a sudden quench.", "surface": "The slab was cut from the bulk crystal, with five atomic planes. Its lowest layers are held at the bulk's places, and their cut bonds are capped with H. Its top was annealed with the learned potential PET-MAD-S 1.6, and r²SCAN+rVV10 then chose among several forms. The crystal's own narrow channels run straight through the slab, to its held back. The modified layer is the lowest of 13,351 structures that a search on learned potentials tried, of which r²SCAN+rVV10 in our DFT code relaxed and ranked the best. It needn't be the form that a plasma leaves. The cell is Si₄₅N₆₀F₉H₂₇, over 150 Å², and 8.3 Å thick. Here only 60 atoms count as its back, and the rest are free. Before the impact, as judged by distance, 9 of the cell's 9 F atoms are already bonded to the host (as 9 SiF).", "known_errors": "This is one trajectory, and no yield or mean. The first collision changes smoothly with the aim and the energy, but what leaves and what damage stays can change wholly with a shift of a few tenths of an Å, as a real surface's vibrations would bring. The surface is undamaged, where one under a plasma is soon disordered. The electrons stay in their ground state, so an ion's neutralisation energy and any heating of the electrons are left out. Along the part of its path that lies no more than 1 Å outside the slab, Lindhard and Scharff's formula puts the projectile's loss to them at 1.1 eV (5% of its energy), which is only a rough guide for so slow an atom, and ignores the slab's gap, which should lessen it. The usual cells' sizes and frictions were tested with the learned potential NEP89 and a ZBL repulsion, on 780 impacts of Ar at 25 to 75 eV on 13 surfaces, against cells of about 800 to 1,500 atoms, which for the amorphous ones were wider but no deeper. The projectile's fate was the same in 97%, and the energy that it kept differed by a mean 0.4% of the impact's. Where either cell lost an atom off its top, both lost as many in about 70%. The counts of broken bonds differed by 28% of their mean. This sort of impact hasn't been checked against measurements.", "doubts": ["Some of these results are doubtful; see the notes after them."], "depths": "Depths count down from the host's top, which is the highest atom of its own elements in the slab at rest, outside any loose molecule, and are negative above that. Bonds are judged by distance.", "first_atoms_near_the_line_of_flight_in_r²SCAN": [{"atom": "H", "depth_Å": -0.7, "off_the_line_by_Å": 0.14, "bonded_to": "1 N", "its_shortest_bond_Å": 1.02, "Bader_charge_e": 0.53}, {"atom": "N", "depth_Å": 0.17, "off_the_line_by_Å": 0.53, "bonded_to": "2 Si and 1 H", "its_shortest_bond_Å": 1.02, "Bader_charge_e": -2.05}, {"atom": "Si", "depth_Å": 1.55, "off_the_line_by_Å": 0.7, "bonded_to": "4 N", "its_shortest_bond_Å": 1.71, "Bader_charge_e": 3.09}, {"atom": "N", "depth_Å": 1.44, "off_the_line_by_Å": 1.99, "bonded_to": "3 Si", "its_shortest_bond_Å": 1.74, "Bader_charge_e": -2.31}], "outcome_in_r²SCAN": "The Ar is reflected, and keeps 4.11 eV (16.4% of its energy). Nothing else leaves within 298 fs. No bond is left broken or new.", "the_trajectory_in_r²SCAN": {"fs": 298, "steps": 400, "the_projectile's_greatest_depth_Å": -0.14, "its_closest_approaches_Å": {"F": 2.44, "H": 1.39, "N": 1.86, "Si": 2.43}, "what_came_clear": [{"what": "Ar", "through": "the top", "clear_after_fs": 191, "kinetic_energy_far_away_eV": 4.11, "degrees_from_the_normal": 22, "turned_by_degrees": 158, "cost_of_the_rest_of_its_way_when_taken_out_eV": 0.02}], "greatest_kinetic_energy_of_one_of_the_slab's_atoms_eV": {"Si": {"in_the_trajectory": 1.78, "from_a_head-on_collision_of_two_free_atoms": 24.24}, "N": {"in_the_trajectory": 4.63, "from_a_head-on_collision_of_two_free_atoms": 19.22}, "H": {"in_the_trajectory": 1.96, "from_a_head-on_collision_of_two_free_atoms": 2.4}, "F": {"in_the_trajectory": 0.59, "from_a_head-on_collision_of_two_free_atoms": 21.84}}, "where_the_energy_is_at_the_end_eV": {"the_motion_of_all_that_left": 4.11, "the_motion_of_all_that_stayed": 4.91, "potential_energy": 4.51, "taken_up_by_friction": 12.01, "lost_by_the_total's_error": -0.54}, "some_steps": {"columns": ["fs", "the projectile's depth, Å", "its kinetic energy, eV", "its nearest atom, Å", "the slab's kinetic energy, eV", "the potential energy, eV"], "rows": [[1.2, -3.64, 25.03, "H 2.95", 0.0, -0.03], [7.1, -2.99, 24.96, "H 2.30", 0.0, 0.04], [13.0, -2.35, 23.99, "H 1.69", 0.03, 0.98], [20.0, -1.64, 17.39, "H 1.42", 1.92, 5.69], [27.8, -1.04, 7.86, "H 1.56", 5.53, 11.62], [28.5, -1.0, 7.14, "H 1.50", 6.03, 11.84], [43.9, -0.42, 2.1, "H 2.12", 7.66, 15.05], [73.1, -0.16, 0.78, "H 2.23", 5.76, 16.27], [114.6, -1.02, 2.96, "H 2.22", 7.87, 9.92], [144.5, -2.14, 3.99, "H 2.34", 6.79, 8.34], [158.2, -2.69, 4.11, "H 2.68", 5.78, 8.41], [185.9, -3.83, 4.12, "F 3.52", 6.42, 6.38], [226.1, null, null, null, 4.94, 6.33], [266.8, null, null, null, 5.42, 4.75]]}}, "the_hardest_collision": {"about": "The step with the greatest force on the projectile, before anything had left. Its potential energy counts from the slab at rest and the projectile far away, and is a single point in each method on r²SCAN's structures.", "fs": 27.8, "depth_Å": -1.04, "nearest_atom": "H", "distance_Å": 1.56, "r²SCAN_force_eV_per_Å": 17.8, "the_projectile's_kinetic_energy_eV": 7.86, "potential_energy_eV": {"r²SCAN": 11.62, "r²SCAN+rVV10": 11.43, "PBEsol": 10.88, "RPBE": 12.11}, "the_methods'_spread": "1.23 eV, which is 5% of the impact's energy"}, "starting_structure": {"about": "36 atoms at and beneath the first contact, relaxed in r²SCAN. All places are in Cartesian Å, with x and y from the aim, and z from the host's top. The line of flight crosses x = y = 0 at z = 3.13.", "cell": [[-6.579, 11.395, 0.0], [-6.579, -11.395, 0.0], [0.0, 0.0, 22.3]], "r²SCAN_gap_on_these_k-points_eV": 4.78, "atoms": ["F -0.57 2.33 1.17", "F 1.74 -1.87 1.16", "F -2.39 -1.60 1.15", "H -0.06 0.13 0.70", "H 3.36 -0.33 0.69", "H 2.05 2.86 0.69", "H -4.53 -0.93 0.69", "H -3.22 3.47 0.69", "N -0.41 -2.91 0.00", "N -0.41 4.69 0.00", "Si 1.28 -2.68 -0.14", "Si -1.06 3.11 -0.14", "Si -1.06 -4.49 -0.14", "Si -1.45 -1.56 -0.14", "N -0.50 -0.16 -0.17", "N 3.83 -0.57 -0.18", "N 2.02 3.39 -0.18", "N -2.75 3.23 -0.18", "N -4.56 -0.41 -0.18", "N 2.02 -4.21 -0.18", "N 1.78 0.89 -1.44", "Si 0.06 0.69 -1.55", "Si 2.81 -0.51 -1.55", "Si 2.48 2.48 -1.55", "Si -4.10 -1.32 -1.55", "N -0.61 2.29 -1.58", "N 1.76 -1.88 -1.58", "N -2.39 -1.54 -1.58", "N -0.43 -0.11 -3.02", "N 3.76 -0.53 -3.02", "N -0.41 -2.91 -3.02", "Si -1.44 -1.53 -3.03", "Si 1.31 -2.71 -3.03", "Si -1.09 3.10 -3.03", "Si 0.07 0.68 -4.48", "N 1.78 0.89 -4.48"]}, "notes_on_the_results": {"doubts": ["The total energy rose by up to 0.55 eV (2% of the impact's energy).", "The run reached its limit of steps at 298 fs, so more might yet have happened."]}, "run_times": ["r²SCAN relaxation in VASP (141 atoms): 901 s on 32 vCPUs (Intel Xeon).", "single points of a free atom or molecule in VASP, in several spin states (r²SCAN) (1 atoms): 32 s on 16 vCPUs (AMD EPYC).", "a leg of a r²SCAN trajectory in VASP, 4 runs (142 atoms): 3,479 to 7,362 s each on 32 vCPUs (AMD EPYC, Intel Xeon).", "single points in VASP (r²SCAN, r²SCAN+rVV10, PBEsol, RPBE), 2 runs (141 to 142 atoms): 274 to 341 s each on 32 vCPUs (AMD EPYC, Intel Xeon).", "single points of a free atom or molecule in VASP, in several spin states (r²SCAN, r²SCAN+rVV10, PBEsol, RPBE) (1 atoms): 54 s on 16 vCPUs (AMD EPYC).", "r²SCAN single point in VASP, with Bader's charges by critic2 (141 atoms): 170 s on 32 vCPUs (Intel Xeon)."]}